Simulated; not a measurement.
{"property": "local vibrational modes of a defect", "host": "monoclinic HfO₂", "formula": "HfO2", "defect": "Nb on a site of Hf paired with an interstitial N", "symbol": "Nb_Hf–N_i", "charge": "+2", "space_group_of_the_host": "P2_1/c", "series": ["Local modes of an interstitial N paired with another defect, in monoclinic HfO₂", "Local modes of Nb_Hf–N_i in monoclinic HfO₂, by charge", "Local modes of Nb_Hf–N_i(+2) across hosts"], "method": "Every value is calculated by DFT, and not measured, in the plane-wave PAW program VASP 6.6.1, and is in the meta-GGA r²SCAN unless it's under another method's name. The cell has 96 sites, on the lattice of r²SCAN in our DFT code, with one mean-value k-point, a cutoff of 500 eV and the PAW files Hf_sv_GW, N_GW_new, Nb_sv_GW and O_GW_new. Its charge has a uniform background, and its forces no correction for that. Each run began with a rough one in PBEsol, from neutral atoms, whose mismatch in charge can set off a BRMIX warning there. The form and spin that it starts from were the lowest at this charge in HSE06, in a search of many sites, shapes and spins in our DFT code, on an earlier build, in which this charge is stable for some Fermi levels. That leaves out states whose carrier spreads into the host's bands. Such a search misses a lower form in about 4% of cases. r²SCAN relaxed that start, and moved the light atom (N#1) by ±0.02 Å along three axes. The other force constants began as the perfect supercell's in r²SCAN, with guessed springs for new bonds. Those that a local mode needs were then calculated, by further moves along it, until at least 95% of it lay along calculated moves. That analysis is by our own code. To compare methods, the screened hybrid HSE06 and the GGAs PBEsol and RPBE were each set to relax the defect in that cell, and to move it there along the highest of those modes, up to three (only the highest of a degenerate set), allowing for a small change in their shape. All keep that one lattice. Each method's own would change its values. There is no dispersion term, spin–orbit coupling, temperature or zero-point expansion of the lattice.", "lab_check": "For modes of heavier atoms, r²SCAN passed a check against 45 measured lines in semiconductors, with none in an oxide. It found no mode for one. Its harmonic values of the rest were 2.0% off on average and 9% at worst, and its changes between defects in one host were 8% off, with the right sign in 269 of the 270 that were over 3%. HSE06 was about 2% off, and PBEsol and RPBE 3 to 4% too low. Over both H and heavier atoms, 45 isotope shifts were 4.6% off. Most of the measured lines were read in abstracts, reviews and tables, and no mode in a gap of the host's bands was among them.", "known_error": "In 95 defects in oxides, nitrides and other crystals with wide gaps, a cell of about twice this size changed local modes by 0.5% on average and 2.6% at most, but for one that relaxed otherwise. A 2×2×2 k-mesh changed those of about 120 defects by 0.2% on average and 3% at most. Harder PAW files at 950 eV changed 115 defects' modes by 0.5% on average and 7% at most. Moving every atom changed three defects' by at most 0.2%. A mode near a band's edge can count as local in one cell and not in another, and one can be missed if it's weakly localised, above all in a gap, or if it lies mostly on a displaced neighbour. Under 1,000 cm⁻¹ HSE06's values, which come from its forces, are now and then rough. ", "definitions": "A local mode here lies outside the perfect crystal's phonon bands (over 1% above their top, or in a gap and 2.5% clear of them), and has at least 30% of its kinetic energy on the light atoms and their neighbours. The defect's other atoms may have modes of their own, which are given apart, and only where they were calculated and lie over 2% above the bands. The point group is that of the atoms within about 3 Å of the defect, to 0.05 Å. Modes that it makes degenerate are given as one, at their mean, since the cell's shape and its k-points can split them, and can lower the point group too. Wavenumbers are harmonic unless they're called anharmonic, and are for each element's commonest isotope. Whether a mode shows in infrared absorption or Raman scattering isn't calculated. A light atom's force constants and own wavenumbers are with every other atom held, along its three principal axes, and aren't lines of a spectrum. Its quartiles are those of the wavenumbers among which its kinetic energy along that axis is shared once all atoms move. Inside the host's bands these are rough, since they rest mostly on the perfect crystal's force constants, and are no sharp lines. A small v is a vacancy.", "structure_in_r²SCAN": {"shape": "One N lies between the sites, with 2 O at 1.44 to 1.49 Å, 1 Nb at 2.07 Å and 1 Hf at 2.61 Å. One Nb lies on a 7-fold site of Hf, with 7 O at 2.03 to 2.19 Å and 1 N at 2.07 Å. Those two atoms are 2.07 Å apart.", "point_group": "C1", "atoms_Å": {"N#1": "0.000 0.000 0.000", "O#2": "0.208 1.348 -0.456", "O#3": "-0.195 -0.868 -1.191", "Nb#4": "1.742 -0.068 -1.115", "Hf#5": "-1.715 -0.410 1.927"}, "largest_force_left_eV/Å": 0.007}, "electrons_in_r²SCAN": {"net_spin_μB": 0, "least_gap_within_one_spin_at_the_k_point_eV": 3.22, "energies_of_other_net_spins_above_it_unrelaxed_eV": {"2 μB": 3.12}}, "top_of_the_host's_phonon_bands_in_r²SCAN": "820 cm⁻¹, from the force constants of a perfect cell of 144 sites. Those lack the long-range field of the longest longitudinal optical waves, which may lie higher, or in a gap. Without that field a gap among the optical bands can also close, and a mode in it then isn't listed.", "local_modes": [{"r²SCAN_wavenumber_cm⁻¹": 905, "degeneracy": 1, "lies": "10% above the host's phonon bands", "shares_of_its_kinetic_energy": {"N#1": 0.52, "O#2": 0.32, "O#3": 0.12}, "moves_for_a_longest_of_1": {"N#1": "-0.04 -0.51 0.86", "O#2": "-0.17 0.62 -0.37", "O#3": "-0.13 -0.04 -0.43"}, "changes_of_bonds_with_those_moves": {"N#1–O#2": 1.43, "N#1–O#3": 0.77, "N#1–Nb#4": 0.51, "N#1–Hf#5": -0.74}, "isotopes_in_r²SCAN": [{"change": "¹⁵N in place of ¹⁴N at N#1", "wavenumber_cm⁻¹": 890, "shift_cm⁻¹": -15.4}, {"change": "¹⁸O in place of ¹⁶O at O#2", "wavenumber_cm⁻¹": 890, "shift_cm⁻¹": -15.3}], "by_method_cm⁻¹": {"r²SCAN": 905, "HSE06": 973, "PBEsol": 898, "RPBE": 875}, "methods'_range_as_%_of_their_mean": 10.7}], "light_atoms_in_r²SCAN": [{"atom": "N#1", "neighbours_Å": {"O#2": 1.438, "O#3": 1.487, "Nb#4": 2.07, "Hf#5": 2.612}, "principal_axes": [{"axis": "-0.24 -0.35 0.91", "force_constant_eV/Å²": 27.2, "own_wavenumber_cm⁻¹": 727, "quartiles_cm⁻¹": [400, 760, 910]}, {"axis": "-0.61 0.78 0.14", "force_constant_eV/Å²": 18.0, "own_wavenumber_cm⁻¹": 592, "quartiles_cm⁻¹": [450, 640, 680]}, {"axis": "0.75 0.52 0.40", "force_constant_eV/Å²": 14.2, "own_wavenumber_cm⁻¹": 524, "quartiles_cm⁻¹": [390, 500, 630]}]}], "bonds_by_method_Å": {"mean from N#1 to O#2 and O#3": {"r²SCAN": 1.462, "HSE06": 1.43, "PBEsol": 1.456, "RPBE": 1.472}}, "host_crystal": {"primitive_cell_Å": ["5.1136 0.0000 -0.0068", "0.0000 5.1816 0.0000", "-0.8647 0.0000 5.2237"], "supercell_matrices": {"96 sites": [[0, 0, -2], [2, 0, 1], [-1, -2, 0]]}}, "run_times": ["r²SCAN relaxation, force constants and local modes, in VASP, in the small cell (97 atoms): 3,015 s on 16 vCPUs (AMD EPYC).", "HSE06 relaxation and displacements, in VASP, in the small cell (97 atoms): 5,779 s on 32 vCPUs (AMD EPYC).", "PBEsol relaxation and displacements, in VASP, in the small cell (97 atoms): 941 s on 16 vCPUs (AMD EPYC).", "RPBE relaxation and displacements, in VASP, in the small cell (97 atoms): 737 s on 16 vCPUs (Intel Xeon).", "r²SCAN single point at another spin, in VASP, in the small cell (97 atoms): 191 s on 32 vCPUs (AMD EPYC)."]}